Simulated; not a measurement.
{"material": "amorphous As₂₂Ge₁₆Si₉Se₃₂.₉S₂₀.₁", "family": "chalcogenide glasses", "design": {"Ge": 16, "As": 22, "Sb": 0, "Si": 9, "Ga": 0, "chalcogens": {"Se": 62, "S": 38}}, "nominal_atomic_percent": {"As": 22, "Ge": 16, "Si": 9, "Se": 32.86, "S": 20.14}, "method": "One small cell of this glass, which a learned potential quenched from the melt. r²SCAN-D3 in the DFT code relaxed the atoms without spin, in a cell whose volume the potential had set, and HSE06 was run on the result. A gap lies between a cell's highest filled and lowest empty levels at Γ. The gap without tail states leaves about four orbitals per hundred atoms out of each band. The formation energy is from the elements' crystals, with no correction. The quench is many orders of magnitude faster than any real melt's, and the glass has no hydrogen or pores, so a deposited film may be denser or lighter. This composition may crystallise or unmix when it is really melted. In tests r²SCAN-D3 lowered the potential's resting cells by 20 to 75 meV/atom, so the potential's structures are approximate.", "check_against_measurements": "None of these values has been checked against measurements.", "atoms_in_the_cell": {"As": 18, "Ge": 13, "S": 16, "Se": 26, "Si": 7}, "shows_crystalline_order": false, "formation_energy_ev_per_atom": -0.219, "r2scan_gap_ev": 1.131, "r2scan_gap_without_tail_states_ev": 1.835, "hse06_gap_ev": 1.55, "hse06_gap_without_tail_states_ev": 2.341, "relaxation": {"converged": true, "steps": 21, "energy_change_ev": -1.987, "largest_force_left_ev_per_angstrom": 0.06}, "structure_from_the_learned_potential": {"cubic_cell_side_angstrom": 13.271, "positions_angstrom": {"As": [[3.518, 0.504, 3.343], [12.495, 3.924, 8.206], [0.053, 7.489, 8.671], [1.432, 4.789, 3.552], [6.382, 6.236, 5.385], [4.112, 2.633, 2.279], [12.265, 5.671, 9.915], [0.576, 10.569, 0.381], [8.113, 8.778, 5.462], [4.571, 4.446, 5.116], [0.393, 1.486, 1.583], [11.666, 2.589, 2.653], [9.252, 4.061, 0.047], [4.52, 1.981, 13.138], [1.081, 0.257, 3.592], [1.891, 3.454, 1.51], [4.7, 7.995, 4.891], [11.49, 4.529, 1.078]], "Ge": [[1.253, 10.767, 10.046], [8.695, 6.441, 13.069], [7.185, 10.194, 10.943], [10.145, 9.85, 4.677], [0.755, 5.059, 11.677], [1.81, 11.503, 2.343], [4.615, 11.653, 9.985], [11.167, 7.998, 7.537], [10.236, 4.508, 7.5], [7.745, 1.476, 1.398], [8.171, 6.722, 9.517], [4.614, 5.672, 8.458], [2.243, 8.07, 2.402]], "S": [[5.416, 11.405, 11.997], [11.673, 9.801, 6.317], [9.706, 0.454, 1.034], [7.975, 1.389, 9.36], [7.09, 6.736, 11.511], [9.908, 12.527, 7.881], [11.133, 8.829, 2.939], [4.279, 7.205, 2.793], [8.89, 4.637, 9.3], [5.324, 3.752, 9.347], [3.537, 0.33, 9.71], [4.761, 4.219, 12.758], [8.872, 11.791, 11.175], [3.962, 12.394, 6.523], [6.675, 1.418, 12.727], [0.558, 6.566, 2.445]], "Se": [[6.29, 9.845, 4.478], [12.385, 3.354, 12.486], [3.299, 9.78, 9.41], [1.39, 12.138, 12.018], [3.041, 5.347, 6.748], [8.184, 10.499, 1.254], [2.342, 8.935, 0.184], [11.64, 2.028, 9.444], [1.956, 1.851, 6.779], [10.188, 12.175, 4.276], [6.367, 7.148, 7.778], [12.927, 9.055, 10.478], [1.745, 9.78, 3.975], [12.697, 3.799, 4.438], [6.882, 0.027, 3.027], [3.438, 6.509, 10.331], [1.96, 3.162, 10.627], [9.614, 8.57, 9.279], [7.992, 3.699, 2.067], [10.466, 8.004, 12.867], [10.228, 6.368, 6.061], [0.55, 12.06, 8.174], [6.555, 11.275, 8.533], [5.601, 2.433, 6.026], [9.571, 2.574, 6.297], [7.973, 7.076, 1.978]], "Si": [[9.526, 8.694, 1.565], [3.793, 1.094, 5.649], [9.804, 1.361, 8.211], [3.893, 4.313, 10.838], [8.315, 12.56, 9.319], [2.497, 13.189, 7.875], [8.891, 12.326, 2.432]]}}, "structure_relaxed_by_dft": {"cubic_cell_side_angstrom": 13.271, "positions_angstrom": {"As": [[3.427, 0.526, 3.298], [12.542, 3.897, 8.339], [0.06, 7.313, 8.568], [1.463, 4.913, 3.551], [6.518, 6.378, 5.419], [3.913, 2.706, 2.291], [12.186, 5.665, 10.041], [0.281, 10.317, 0.229], [7.879, 10.409, 5.439], [4.684, 4.695, 4.961], [0.256, 1.709, 1.519], [11.636, 2.69, 2.777], [9.119, 3.989, 0.251], [4.46, 1.876, 0.037], [0.977, 0.504, 3.58], [1.79, 3.621, 1.45], [4.887, 8.26, 4.877], [11.317, 4.626, 1.192]], "Ge": [[1.338, 10.671, 9.961], [8.498, 6.314, 12.873], [7.567, 10.259, 11.507], [10.006, 9.745, 4.625], [0.68, 5.082, 11.825], [0.46, 11.572, 2.523], [4.847, 11.495, 10.192], [11.21, 7.807, 7.377], [10.379, 4.372, 7.336], [7.814, 1.575, 1.942], [8.199, 6.545, 9.243], [4.401, 5.564, 8.488], [2.009, 8.271, 2.634]], "S": [[5.531, 11.363, 12.225], [11.658, 9.6, 6.136], [9.769, 0.754, 1.011], [7.932, 1.27, 9.139], [7.053, 6.603, 11.138], [9.994, 12.413, 7.848], [10.553, 8.276, 3.008], [4.009, 7.302, 3.008], [8.786, 4.476, 8.957], [5.062, 3.598, 9.213], [3.839, 0.191, 9.829], [4.931, 4.028, 12.698], [9.156, 11.99, 11.259], [4.335, 12.543, 6.463], [6.497, 0.962, 0.247], [0.393, 6.722, 2.673]], "Se": [[6.391, 9.731, 3.705], [12.076, 3.549, 12.485], [3.455, 9.681, 9.538], [1.103, 11.997, 11.971], [3.06, 5.475, 6.558], [8.409, 10.743, 1.175], [2.337, 9.137, 0.455], [11.633, 1.897, 9.345], [2.217, 1.862, 6.965], [11.29, 11.831, 3.61], [6.205, 7.086, 7.762], [12.912, 9.035, 10.21], [1.53, 10.11, 4.069], [12.914, 3.761, 4.521], [7.86, 0.009, 3.781], [3.377, 6.347, 10.453], [1.836, 3.001, 10.919], [9.536, 8.437, 9.012], [7.898, 3.899, 2.356], [10.325, 7.851, 12.826], [10.29, 6.213, 5.87], [0.911, 12.057, 8.088], [6.794, 10.936, 8.846], [5.712, 2.62, 5.74], [9.712, 2.432, 6.115], [7.3, 7.367, 1.372]], "Si": [[9.216, 8.615, 1.409], [3.899, 1.181, 5.556], [9.81, 1.262, 8.067], [3.788, 4.102, 10.894], [8.469, 12.494, 9.374], [2.888, 13.185, 7.923], [9.452, 12.43, 2.364]]}}, "run_times": ["a learned potential's quench at 0.5 K/ps in LAMMPS, 4 melts to a run, 4 runs (399 to 401 atoms): 6,306 to 7,694 s each on 4 vCPUs (AMD EPYC).", "a learned potential's quench of 6 small cells in LAMMPS (80 atoms): 224 s on 4 vCPUs (AMD EPYC).", "r²SCAN-D3 relaxation, 6 runs (80 to 83 atoms): 148 to 320 s each on 16 vCPUs (AMD EPYC).", "r²SCAN-D3 single point, 6 runs (80 to 83 atoms): 9 to 17 s each on 16 vCPUs (AMD EPYC).", "HSE06 single point, 6 runs (80 to 83 atoms): 26 to 49 s each on 16 vCPUs (AMD EPYC)."]}